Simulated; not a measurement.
{"material": "F-43m GaN(110) on Fd-3m C(110)", "family": "junctions of semiconductors and insulators", "design": {"substrate": "C", "film": "GaN F-43m", "fit": 1}, "method": "One abrupt interface between two stoichiometric slabs in vacuum, at 0 K, with the film strained to the substrate. Indices are on the axes of each space group's standard setting. Each crystal was relaxed beforehand in r²SCAN+rVV10 in VASP. The learned potential PET-MAD ranked its faces and endings, and with D3 chose the arrangement, and but for magnetic metals and some other magnets set the film's thinning and inner displacements and each slab's far face, which DFT holds as they are. r²SCAN+rVV10 in our DFT code (PAW, 480 eV, dipole correction) relaxed up to 6 Å on each side of the interface, and the same atoms of each slab alone, for up to three pairs of endings. The values are those of the pair with the highest work of separation less the cost of its two cuts, which is the potential's less what the bare slabs gain in DFT. A bare slab of diamond, Si, Ge or SiC is then run again, as a single point, from alternating spins on its atoms that lack a fourth neighbour. If that lowers it by over 0.02 J/m², the joined cell is run from the same start. A cell that spin lowers by over 0.005 J/m², and leaves with a force of over 0.3 eV/Å, is relaxed again with it, and each cell's lowest state counts. That is done for the first pair of endings, and for any other that trails it by less than the first's bare slabs gain plus 0.15 J/m², and their ranking then counts each joined cell's gain too. Band edges are those of the unstrained bulk crystals in HSE06, plus any spin–orbit shift, lined up by the atoms' potentials in each slab's middle, and followed to the interface along any field there. The spin–orbit shifts of GaN are from r²SCAN in VASP.", "check_against_measurements": {"summary": "The valence offsets were compared with published measurements on 103 pairs, whatever face was measured, and the conduction offsets on 40, many of them derived from measured gaps. They were 0.91 and 0.93 eV off (root mean square). Half of the valence offsets were within 0.38 eV, but 19 missed by over 1 eV, and the worst by 3.9 eV. Sorted afterwards, those with a face that is said to be made neutral by a partly filled plane, or with a warning of a field, did no better than predicting no change, and those with a gap of over 6 eV were about 1.2 eV off. The work and the dipole are unchecked. About a fifth of the library was added after this comparison: most of its magnets, ordered alloys and semimetals, every crystal of over 24 atoms, and those with Pr, Nd or a noble gas.", "properties": {"valence offset": {"bar": "missed, with a mean error in a change of 0.92 eV, against a bar of 0.35 and 1.76 for predicting no change", "least_change_taken_as_resolved": "0.95 eV"}, "conduction offset": {"bar": "missed, with a mean error in a change of 0.70 eV, against a bar of 0.35 and 1.42 for predicting no change", "least_change_taken_as_resolved": "0.95 eV"}}}, "known_limit": "Our DFT code often warns that a k-mesh, which is shifted off Γ, lacks the crystal's symmetry. For 107 bulk crystals with that warning, the HSE06 gaps were within 0.1 eV of VASP's. Its effect on the slabs is untested.", "warnings": ["Nothing tests how far the two crystals would react in time, or whether this interface could be grown. Other faces, endings or oxygen contents can give very different values."], "caution": "Some of these results are doubtful; see the notes after them.", "substrate": {"formula": "C", "space_group": "Fd-3m", "lattice_lengths_A": [3.559, 3.559, 3.559], "face": "(110)", "cells_in_the_ending": 1, "outer_planes_before_relaxing": "C₂, C₂ at 1.3 Å, C₂ at 2.5 Å", "hse06_gap_eV": 5.3, "r2scan_rvv10_gap_without_spin_orbit_coupling_eV": 4.34, "spin_orbit_coupling_included": false, "bare_ionisation_energy_eV": 6.66, "bare_electron_affinity_eV": 1.35}, "film": {"formula": "GaN", "space_group": "F-43m", "lattice_lengths_A": [4.497, 4.497, 4.497], "face": "(110)", "cells_in_the_ending": 1, "outer_planes_before_relaxing": "GaN, GaN at 1.6 Å", "on_the_relaxed_bare_face": "each element's outermost atom lies at a depth of 0.0 Å for N and 0.2 Å for Ga", "note": "The lattice lengths are the unstrained crystal's, and the bare levels the strained film's.", "hse06_gap_eV": 3.0, "r2scan_rvv10_gap_without_spin_orbit_coupling_eV": 2.14, "spin_orbit_coupling_included": true, "bare_ionisation_energy_eV": 6.63, "bare_electron_affinity_eV": 3.62}, "fit": "2 cells of GaN(110) on 3 of C(110), with [001] along [1-1-2], in 26.9 Å² and 120 atoms; the film is strained by −3.1% and −3.1% in the plane and +1.9% along its normal", "values": {"valence_offset_eV": -0.99, "conduction_offset_eV": -3.29, "work_of_separation_J_per_m2": 2.73, "shortest_distance_across_A": 1.5, "interface_dipole_eV": -1.02, "alignment": "staggered (type II), with the lower conduction edge in GaN and the higher valence edge in C"}, "standard_errors": {}, "definitions": {"valence_offset_eV": "The film's valence edge less the substrate's.", "conduction_offset_eV": "The film's conduction edge less the substrate's.", "work_of_separation_J_per_m2": "The energy to part the interface into two relaxed slabs, with the film still strained.", "shortest_distance_across_A": "The shortest distance between an atom of the substrate and one of the film.", "interface_dipole_eV": "How far joining raises the film's levels against the substrate's, from where a common vacuum level puts them."}, "search": ["the learned potential PET-MAD, with D3's dispersion, relaxed 32 placings, and has a work of separation of 2.92 J/m² for this one", "C ends, before relaxing and in one cell of its face, in C₂, C₂ at 1.3 Å, C₂ at 2.5 Å", "GaN ends, before relaxing and in one cell of its face, in GaN, GaN at 1.6 Å", "the far face of C, away from the interface, is capped with hydrogen, which the count of atoms includes"], "other_endings": [], "bonding": "shortest distance across 1.50 Å (N–C, the film's atom first); contacts within 1.17 times their covalent radii and 0.7 Å of both atoms' shortest: N–C 7.4 per nm² at 1.50–1.51 Å, Ga–C 11.2 per nm² at 1.88–2.07 Å", "structure": {"cell_A": [[2.516, 3.559, 0.0], [-5.033, 3.559, 0.0], [0.0, 0.0, 46.08]], "symbols": "C C C C C C C C C C C C C C C C C C C C C C H H C C C C C C C C C C C C C C C C C C C C C C H H C C C C C C C C C C C C C C C C C C C C C C H H Ga N Ga N Ga N Ga N Ga N Ga N Ga N Ga N Ga N Ga N Ga N Ga N Ga N Ga N Ga N Ga N Ga N Ga N Ga N Ga N Ga N Ga N Ga N Ga N", "substrate_atoms": 72, "positions_from_the_learned_potential_A": [[-1.26, 6.21, 7.56], [-2.52, 5.36, 7.56], [-2.52, 4.44, 8.79], [-1.26, 3.56, 8.79], [-1.26, 6.23, 10.05], [-2.52, 5.34, 10.05], [-2.52, 4.45, 11.3], [-1.26, 3.56, 11.3], [-3.77, 2.67, 12.56], [-2.52, 5.34, 12.56], [-2.52, 4.45, 13.82], [-1.26, 3.56, 13.82], [-3.77, 2.67, 15.08], [-2.52, 5.34, 15.08], [-2.52, 4.45, 16.34], [-1.26, 3.56, 16.34], [-1.26, 6.23, 17.61], [-2.52, 5.34, 17.58], [-2.5, 4.43, 18.82], [-1.24, 3.57, 18.83], [-1.35, 6.29, 20.17], [-2.49, 5.29, 20.04], [-3.78, 3.25, 6.65], [-2.52, 4.76, 6.65], [1.26, 2.65, 7.56], [-0.0, 1.8, 7.56], [-0.0, 0.89, 8.79], [-3.78, 3.56, 8.79], [1.26, 2.67, 10.05], [0.0, 1.78, 10.05], [0.0, 0.89, 11.3], [-3.77, 3.56, 11.3], [1.26, 2.67, 12.56], [0.0, 1.78, 12.56], [-0.0, 0.89, 13.82], [-3.77, 3.56, 13.82], [1.26, 2.67, 15.08], [0.0, 1.78, 15.08], [0.0, 0.89, 16.34], [-3.77, 3.56, 16.34], [1.25, 2.67, 17.58], [-0.01, 1.78, 17.58], [-0.02, 0.85, 18.85], [-3.78, 3.57, 18.86], [1.25, 2.51, 20.03], [-0.0, 1.87, 19.92], [1.26, 3.25, 6.65], [-0.0, 1.2, 6.65], [-1.26, 2.65, 7.56], [-2.52, 1.8, 7.56], [-0.0, 4.44, 8.79], [1.26, 3.56, 8.79], [-1.26, 2.67, 10.05], [0.0, 5.34, 10.05], [0.0, 4.45, 11.3], [1.26, 3.56, 11.3], [-1.26, 2.67, 12.56], [0.0, 5.34, 12.56], [0.0, 4.45, 13.82], [1.26, 3.56, 13.82], [-1.26, 2.67, 15.08], [0.0, 5.34, 15.08], [0.0, 4.45, 16.34], [1.26, 3.56, 16.34], [-1.25, 2.67, 17.58], [-2.51, 1.79, 17.62], [-0.0, 4.46, 18.9], [1.25, 3.55, 18.86], [-1.22, 2.7, 20.09], [-2.46, 1.89, 20.23], [-1.26, 3.25, 6.65], [-0.0, 4.76, 6.65], [-1.3, 2.34, 39.18], [-2.02, 4.0, 39.43], [1.1, 3.07, 37.79], [0.48, 4.87, 37.75], [-1.42, 2.18, 36.12], [0.49, 2.21, 36.14], [1.09, 3.06, 34.52], [0.48, 4.87, 34.52], [-1.43, 2.17, 32.9], [0.48, 2.2, 32.9], [-1.43, 4.84, 31.28], [0.48, 4.87, 31.28], [-1.43, 2.17, 29.66], [-2.03, 3.98, 29.66], [1.09, 3.06, 28.04], [0.48, 4.87, 28.04], [-1.42, 2.18, 26.44], [0.48, 2.19, 26.43], [1.08, 3.05, 24.84], [0.5, 4.86, 24.82], [-1.45, 2.15, 23.21], [0.49, 2.25, 23.18], [1.31, 3.29, 21.74], [0.17, 4.84, 21.6], [-3.82, 4.12, 39.18], [0.5, 2.22, 39.43], [-1.42, 4.85, 37.79], [-2.03, 6.65, 37.75], [-3.94, 3.96, 36.12], [-2.03, 3.99, 36.14], [-1.43, 4.84, 34.52], [-2.03, 6.65, 34.52], [-3.94, 3.95, 32.9], [-2.03, 3.98, 32.9], [1.09, 3.06, 31.28], [-2.03, 6.65, 31.28], [-3.94, 3.95, 29.66], [0.48, 2.2, 29.66], [-1.43, 4.84, 28.04], [-2.03, 6.65, 28.04], [-3.94, 3.95, 26.43], [-2.03, 3.98, 26.42], [-1.4, 4.86, 24.83], [-2.04, 6.66, 24.78], [-3.9, 4.0, 23.19], [-2.04, 3.93, 23.29], [-1.64, 4.19, 21.49], [-4.28, 3.54, 21.37]], "relaxed_positions_A": [[-1.26, 6.21, 7.56], [-2.52, 5.36, 7.56], [-2.52, 4.44, 8.79], [-1.26, 3.56, 8.79], [-1.26, 6.23, 10.05], [-2.52, 5.34, 10.05], [-2.52, 4.45, 11.3], [-1.26, 3.56, 11.3], [-3.77, 2.67, 12.56], [-2.52, 5.34, 12.56], [-2.52, 4.45, 13.82], [-1.26, 3.56, 13.82], [-3.77, 2.67, 15.08], [-2.52, 5.34, 15.08], [-2.52, 4.45, 16.34], [-1.26, 3.56, 16.34], [-1.26, 6.23, 17.61], [-2.52, 5.34, 17.58], [-2.5, 4.44, 18.82], [-1.24, 3.58, 18.83], [-1.34, 6.3, 20.17], [-2.5, 5.3, 20.04], [-3.78, 3.25, 6.65], [-2.52, 4.76, 6.65], [1.26, 2.65, 7.56], [-0.0, 1.8, 7.56], [-0.0, 0.89, 8.79], [-3.78, 3.56, 8.79], [1.26, 2.67, 10.05], [0.0, 1.78, 10.05], [0.0, 0.89, 11.3], [-3.77, 3.56, 11.3], [1.26, 2.67, 12.56], [0.0, 1.78, 12.56], [0.0, 0.89, 13.82], [-3.77, 3.56, 13.82], [1.26, 2.67, 15.08], [0.0, 1.78, 15.08], [0.0, 0.89, 16.34], [-3.77, 3.56, 16.34], [1.25, 2.67, 17.59], [-0.0, 1.79, 17.58], [-0.02, 0.85, 18.86], [-3.78, 3.58, 18.86], [1.25, 2.53, 20.03], [-0.01, 1.86, 19.93], [1.26, 3.25, 6.65], [-0.0, 1.2, 6.65], [-1.26, 2.65, 7.56], [-2.52, 1.8, 7.56], [-0.0, 4.44, 8.79], [1.26, 3.56, 8.79], [-1.26, 2.67, 10.05], [0.0, 5.34, 10.05], [0.0, 4.45, 11.3], [1.26, 3.56, 11.3], [-1.26, 2.67, 12.56], [0.0, 5.34, 12.56], [0.0, 4.45, 13.82], [1.26, 3.56, 13.82], [-1.26, 2.67, 15.08], [0.0, 5.34, 15.08], [0.0, 4.45, 16.34], [1.26, 3.56, 16.34], [-1.25, 2.67, 17.59], [-2.51, 1.79, 17.61], [0.0, 4.47, 18.9], [1.24, 3.56, 18.86], [-1.23, 2.7, 20.1], [-2.47, 1.89, 20.23], [-1.26, 3.25, 6.65], [-0.0, 4.76, 6.65], [-1.31, 2.33, 39.2], [-2.02, 3.99, 39.45], [1.1, 3.06, 37.82], [0.48, 4.86, 37.77], [-1.42, 2.17, 36.14], [0.49, 2.2, 36.17], [1.09, 3.05, 34.54], [0.48, 4.86, 34.54], [-1.43, 2.16, 32.92], [0.48, 2.19, 32.92], [-1.43, 4.83, 31.3], [0.48, 4.86, 31.3], [-1.43, 2.16, 29.68], [-2.04, 3.97, 29.68], [1.09, 3.05, 28.06], [0.48, 4.86, 28.06], [-1.43, 2.17, 26.45], [0.48, 2.18, 26.46], [1.08, 3.04, 24.86], [0.49, 4.85, 24.84], [-1.47, 2.13, 23.2], [0.48, 2.24, 23.21], [1.28, 3.28, 21.75], [0.15, 4.84, 21.6], [-3.82, 4.11, 39.2], [0.5, 2.21, 39.45], [-1.42, 4.84, 37.82], [-2.04, 6.64, 37.77], [-3.94, 3.95, 36.14], [-2.03, 3.98, 36.17], [-1.43, 4.83, 34.54], [-2.04, 6.64, 34.54], [-3.95, 3.94, 32.92], [-2.04, 3.97, 32.92], [1.09, 3.05, 31.3], [-2.04, 6.64, 31.3], [-3.95, 3.94, 29.68], [0.48, 2.19, 29.68], [-1.43, 4.83, 28.06], [-2.04, 6.64, 28.06], [-3.95, 3.93, 26.44], [-2.04, 3.98, 26.45], [-1.41, 4.85, 24.83], [-2.05, 6.65, 24.8], [-3.92, 3.99, 23.19], [-2.06, 3.92, 23.32], [-1.68, 4.19, 21.48], [-4.28, 3.58, 21.35]], "largest_force_eV_per_A": 0.173}, "spins_of_the_dangling_bonds": ["from a start with alternating spins, and in our DFT code's spheres, the 6 atoms with dangling bonds on C's joining face keep 0.26 µB, of both signs, when it's bare, and next to none in the joined cell", "spin on the dangling bonds of its joining face lowers C's bare slab by 0.31 J/m², once it's relaxed again", "starting the dangling bonds with spin lowers the joined cell by next to nothing"], "notes_on_the_results": {"warnings": ["Alone, the slab of C has states deep in its gap, as a face that isn't fully reconstructed does. Its bare levels, the dipole and the work may therefore be far from a real surface's, and so may the line-up where the crystals hardly bond.", "The dangling bonds' spins were started only in the collinear ways that the method names, on structures that were found without them. r²SCAN often favours magnetism too much, and the real face may have none."]}, "run_times": ["structure search with the learned potential PET-MAD and D3 (120 atoms): 278 s on 16 vCPUs (Intel Xeon).", "r²SCAN+rVV10 potentials and edges of a bulk crystal in our DFT code, 2 runs (2 atoms): 6 to 7 s each on 16 vCPUs (AMD EPYC).", "HSE06 band edges of a bulk crystal in our DFT code, 2 runs (2 atoms): 4 s each on 16 vCPUs (AMD EPYC).", "r²SCAN+rVV10 relaxation of a slab in our DFT code, 3 runs (48 to 120 atoms): 54 to 662 s each on 16 vCPUs (AMD EPYC, Intel Xeon).", "r²SCAN+rVV10 single point of a slab in our DFT code, 3 runs (48 to 120 atoms): 15 to 93 s each on 16 vCPUs (AMD EPYC, Intel Xeon).", "r²SCAN+rVV10 single point of a slab, from further starts of its spins, in our DFT code, 3 runs (72 to 120 atoms): 53 to 140 s each on 16 vCPUs (AMD EPYC, Intel Xeon).", "r²SCAN+rVV10 relaxation of a slab, from further starts of its spins, in our DFT code (72 atoms): 409 s on 16 vCPUs (Intel Xeon).", "HSE06 band edges of C, at listed points and over the zone, in our DFT code (2 atoms): 6 s on 16 vCPUs (AMD EPYC).", "HSE06 band edges of GaN, at listed points and over the zone, in our DFT code (2 atoms): 10 s on 16 vCPUs (Intel Xeon)."]}